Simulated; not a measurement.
{"formula": "CsY2Ag3S5", "space_group": "Cmcm", "property": "band gap", "method": {"name": "HSE06, without phonons or spin–orbit coupling, but for the values that name the coupling", "program": "dft", "known_error": "In our tests on 80 compounds of Cu or Ag, HSE06 missed the measured gap by 0.35 eV on average, and was usually too narrow."}, "values": {"band_gap_eV": 2.59, "gap_type": "direct", "valence_top_at": "Γ", "conduction_bottom_at": "Γ", "least_direct_gap_eV": 2.59, "band_gap_with_spin_orbit_eV": 2.59}, "structure": {"cell": {"a": 4.116, "b": 14.976, "c": 16.985}, "sites": [["Cs", "4c", 0, 0.0648, 0.25], ["Ag", "4c", 0, 0.35, 0.25], ["Ag", "8f", 0, 0.4211, 0.5485], ["Y", "8f", 0, 0.1953, 0.596], ["S", "4c", 0, 0.7518, 0.25], ["S", "8f", 0, 0.1818, 0.0667], ["S", "8f", 0, 0.4265, 0.1139]], "relaxed_in": "r²SCAN", "starting_structure": "a guess, made by putting other elements into another crystal's structure, and relaxing or resizing it with learned potentials"}, "ground_state": {"method": "r²SCAN", "program": "dft", "energy_above_hull_meV_per_atom": 0, "band_gap_eV": 2.01, "magnetic_order": "none"}, "notes_on_the_results": {"notes": ["Spin–orbit coupling doesn't change the gap in r²SCAN on this structure, and so is taken not to change HSE06's."]}, "run_times": {"this_property": ["HSE06 single point with band energies (22 atoms, 20 k-points, bands at 2 k-points): 62 s on 16 vCPUs (Intel Xeon).", "r²SCAN+SOC single point with band energies (22 atoms, 20 k-points, with a search for the band edges over many further k-points): 65 s on 16 vCPUs (Intel Xeon).", "Together these used 34 vCPU-minutes.", "Of these, the runs added for a study of the band edges with spin–orbit coupling (methods run: r²SCAN+SOC) used 17 vCPU-minutes.", "A calculation may also rest on runs that weren't added for it."]}}